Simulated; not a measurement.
{"material": "Fd-3m CoAl₂O₄(110) on R3c BiFeO₃(11-20)", "family": "junctions of semiconductors and insulators", "design": {"substrate": "BiFeO3", "film": "CoAl2O4", "fit": 1}, "method": "One abrupt interface between two stoichiometric slabs in vacuum, at 0 K, with the film strained to the substrate. Indices are on the axes of each space group's standard setting. Each crystal was relaxed beforehand in r²SCAN+rVV10 in VASP. The learned potential PET-MAD ranked its faces and endings, and with D3 chose the arrangement, and but for magnetic metals and some other magnets set the film's thinning and inner displacements and each slab's far face, which DFT holds as they are. r²SCAN+rVV10 in our DFT code (PAW, 480 eV, dipole correction) relaxed up to 6 Å on each side of the interface, and the same atoms of each slab alone, for up to three pairs of endings. The values are those of the pair with the highest work of separation less the cost of its two cuts, which is the potential's less what the bare slabs gain in DFT. Band edges are those of the unstrained bulk crystals in HSE06, plus any spin–orbit shift from r²SCAN in VASP, lined up by the atoms' potentials in each slab's middle, and followed to the interface along any field there.", "check_against_measurements": {"summary": "The valence offsets were compared with published measurements on 103 pairs, whatever face was measured, and the conduction offsets on 40, many of them derived from measured gaps. They were 0.91 and 0.93 eV off (root mean square). Half of the valence offsets were within 0.38 eV, but 19 missed by over 1 eV, and the worst by 3.9 eV. Sorted afterwards, those with a face that is said to be made neutral by a partly filled plane, or with a warning of a field, did no better than predicting no change, and those with a gap of over 6 eV were about 1.2 eV off. The work and the dipole are unchecked. About a fifth of the library was added after this comparison: most of its magnets, ordered alloys and semimetals, every crystal of over 24 atoms, and those with Pr, Nd or a noble gas.", "properties": {"valence offset": {"bar": "missed, with a mean error in a change of 0.92 eV, against a bar of 0.35 and 1.76 for predicting no change", "least_change_taken_as_resolved": "0.95 eV"}, "conduction offset": {"bar": "missed, with a mean error in a change of 0.70 eV, against a bar of 0.35 and 1.42 for predicting no change", "least_change_taken_as_resolved": "0.95 eV"}}}, "known_limit": "Our DFT code often warns that a k-mesh, which is shifted off Γ, lacks the crystal's symmetry. For 107 bulk crystals with that warning, the HSE06 gaps were within 0.1 eV of VASP's. Its effect on the slabs is untested.", "warnings": ["HSE06 can miss a magnet's gap by over 1 eV. It makes those of iron(III)'s and chromium(III)'s oxides too wide, and those of manganese(II)'s compounds too narrow.", "Only one relative direction of the two magnets' spins was tried.", "Nothing tests how far the two crystals would react in time, or whether this interface could be grown. Other faces, endings or oxygen contents can give very different values."], "caution": "Some of these results are doubtful; see the notes after them.", "substrate": {"formula": "BiFeO3", "space_group": "R3c", "lattice_lengths_A": [5.558, 5.558, 13.717], "face": "(11-20)", "cells_in_the_ending": 1, "outer_planes_before_relaxing": "O₂, O at 0.9 Å, Bi₂Fe₂ at 1.3 Å, O at 1.7 Å (the cut goes through a plane of O₃, and leaves it partly filled, with O₂)", "on_the_relaxed_bare_face": "each element's outermost atom lies at a depth of 0.0 Å for O, 0.9 Å for Bi and 1.1 Å for Fe", "space_group_note": "The group is that without the spins. The cell was relaxed in a magnetic order of lower symmetry.", "hse06_gap_eV": 3.38, "r2scan_rvv10_gap_without_spin_orbit_coupling_eV": 1.89, "spin_orbit_coupling_included": false, "bare_ionisation_energy_eV": 7.2, "bare_electron_affinity_eV": 3.82}, "film": {"formula": "CoAl2O4", "space_group": "Fd-3m", "lattice_lengths_A": [8.068, 8.068, 8.068], "face": "(110)", "cells_in_the_ending": 1, "outer_planes_before_relaxing": "AlO, O at 0.3 Å, Co₂Al₂O₄ at 1.6 Å, Al₂O₂ at 2.9 Å (the cut goes through a plane of Al₂O₂, and leaves it partly filled, with AlO)", "on_the_relaxed_bare_face": "each element's outermost atom lies at a depth of 0.0 Å for O, 0.6 Å for Al and 1.4 Å for Co", "space_group_note": "The group is that without the spins. The cell was relaxed in a magnetic order of lower symmetry.", "note": "The lattice lengths are the unstrained crystal's, and the bare levels the strained film's.", "hse06_gap_eV": 5.09, "r2scan_rvv10_gap_without_spin_orbit_coupling_eV": 2.26, "spin_orbit_coupling_included": false, "bare_ionisation_energy_eV": 7.21, "bare_electron_affinity_eV": 2.12}, "fit": "1 cell of CoAl₂O₄(110) on 1 of BiFeO₃(11-20), with [1-10] along [1-10-1], in 44.0 Å² and 168 atoms; the film is strained by −1.8% and −2.6% in the plane and +1.7% along its normal", "values": {"valence_offset_eV": 0.49, "conduction_offset_eV": 2.2, "work_of_separation_J_per_m2": 3.09, "shortest_distance_across_A": 1.8, "interface_dipole_eV": 0.5, "alignment": "staggered (type II), with the lower conduction edge in BiFeO₃ and the higher valence edge in CoAl₂O₄"}, "standard_errors": {"valence_offset_eV": 0.05, "conduction_offset_eV": 0.05, "interface_dipole_eV": 0.07, "shortest_distance_across_A": 0.03}, "definitions": {"valence_offset_eV": "The film's valence edge less the substrate's.", "conduction_offset_eV": "The film's conduction edge less the substrate's.", "work_of_separation_J_per_m2": "The energy to part the interface into two relaxed slabs, with the film still strained.", "shortest_distance_across_A": "The shortest distance between an atom of the substrate and one of the film.", "interface_dipole_eV": "How far joining raises the film's levels against the substrate's, from where a common vacuum level puts them.", "standard_errors": "Rough allowances for tied endings, a field in a slab, charge in r²SCAN's bands or a semimetal's gap on the k-mesh. They aren't statistical, and leave out the method's own error."}, "search": ["the learned potential PET-MAD, with D3's dispersion, relaxed 48 placings of 3 pairs of endings, and has a work of separation of 3.10 J/m² for this one", "BiFeO₃ ends, before relaxing and in one cell of its face, in O₂, O at 0.9 Å, Bi₂Fe₂ at 1.3 Å, O at 1.7 Å (the cut goes through a plane of O₃, and leaves it partly filled, with O₂)", "CoAl₂O₄ ends, before relaxing and in one cell of its face, in AlO, O at 0.3 Å, Co₂Al₂O₄ at 1.6 Å, Al₂O₂ at 2.9 Å (the cut goes through a plane of Al₂O₂, and leaves it partly filled, with AlO)", "the potential has no spin, and was given Ga in place of Fe and Zn in place of Co"], "other_endings": ["in the same DFT with BiFeO₃ ending in O, O at 0.4 Å, O at 1.3 Å, Bi₂Fe₂ at 1.7 Å (the cut goes through a plane of O₂, and leaves it partly filled, with O), which ranks 0.04 J/m² behind: valence offset +0.58 eV, conduction offset +2.29 eV, dipole +0.36 eV and work of separation 3.09 J/m², with a bare ionisation energy of 7.43 eV for BiFeO₃ and Al–O nearest across (its joined cell's furthest atom, of Bi, moved 1.10 Å; less sure, for a field in a slab, states deep in a bare slab's gap, a rearranged bare slab and the start of a reaction or of mixing)", "in the same DFT with BiFeO₃ ending in O, O at 0.4 Å, O at 1.1 Å, Bi₂Fe₂ at 1.5 Å (the cut goes through a plane of O₃, and leaves it partly filled, with O), which ranks 0.06 J/m² behind: valence offset +0.59 eV, conduction offset +2.30 eV, dipole +0.48 eV and work of separation 3.09 J/m², with a bare ionisation energy of 7.32 eV for BiFeO₃ and Al–O nearest across (its joined cell's furthest atom, of Bi, moved 0.92 Å; less sure, for a field in a slab, states deep in a bare slab's gap and the start of a reaction or of mixing)", "another pair of endings ties with the first, in this ranking or in the potential's alone, so its values could have come first"], "bonding": "shortest distance across 1.80 Å (Al–O, the film's atom first); contacts within 1.17 times their covalent radii and 0.7 Å of both atoms' shortest: Al–O 9.1 per nm² at 1.80–1.92 Å, Co–O 2.3 per nm² at 1.97 Å, O–Fe 4.5 per nm² at 1.97–2.11 Å, O–Bi 6.8 per nm² at 2.19–2.46 Å", "magnetism": ["bulk BiFeO₃ is antiferromagnetic, with 4.0 µB on Fe, which came lowest from 6 collinear starts in VASP's r²SCAN before it was relaxed, by 89 meV for each magnetic atom; longer and non-collinear orders weren't tried, and the real crystal's may differ", "in our DFT code's spheres, which differ from VASP's, its magnetic atoms nearest the interface have 3.6 to 3.7 µB on Fe, against 3.6 µB on Fe at the bare face; inside the slab they have 3.7 µB on Fe", "BiFeO₃'s cells are counted as magnetic ones, and its slab's moments needn't cancel", "BiFeO₃'s edges leave out spin–orbit coupling", "bulk CoAl₂O₄ is antiferromagnetic, with 2.6 µB on Co, which came lowest from 2 collinear starts in VASP's r²SCAN before it was relaxed, by 16 meV for each magnetic atom; longer and non-collinear orders weren't tried, and the real crystal's may differ", "in our DFT code's spheres, which differ from VASP's, its magnetic atoms nearest the interface have 2.4 µB on Co, against 2.4 µB on Co at the bare face; inside the slab they have 2.4 µB on Co", "CoAl₂O₄'s cells are counted as magnetic ones, and its slab's moments needn't cancel", "with spins started as in the bulk, the joined cell has 0.0 µB, and its parts 0.0"], "moments_of_the_structures_atoms_bohr_magnetons": [-0.19, 0.23, -0.17, -0.0, -0.0, 3.45, -3.48, 0.03, 0.17, 0.08, 0.02, -0.05, -0.08, -0.0, 0.0, 3.66, -3.72, 0.06, 0.07, 0.04, -0.07, -0.06, -0.06, -0.0, -0.0, 3.74, -3.74, 0.06, 0.06, 0.06, -0.07, -0.06, -0.07, -0.0, 0.0, 3.74, -3.74, 0.06, 0.07, 0.06, -0.06, -0.06, -0.06, 0.0, 0.0, 3.72, -3.73, 0.06, 0.06, 0.07, -0.05, -0.09, -0.04, -0.0, 0.0, 3.71, -3.69, 0.05, 0.04, 0.02, -0.13, -0.06, -0.03, 0.0, 0.0, 3.66, -3.61, 0.01, -0.0, 0.17, 0.06, 0.0, -0.01, 2.4, -2.33, 0.0, 0.0, -0.06, 0.07, 0.07, -0.07, -0.05, 0.04, 0.0, -0.0, 0.04, -0.07, 2.4, -2.37, -0.0, -0.0, -0.07, 0.06, 0.06, -0.07, -0.06, 0.05, 0.0, -0.0, 0.06, -0.06, 2.39, -2.39, -0.0, -0.0, -0.06, 0.06, 0.06, -0.06, -0.05, 0.05, -0.0, -0.0, 0.06, -0.06, 2.39, -2.39, 0.0, -0.0, -0.06, 0.06, 0.06, -0.06, -0.05, 0.05, -0.0, -0.0, 0.06, -0.06, 2.39, -2.39, 0.0, 0.0, -0.06, 0.06, 0.06, -0.06, -0.05, 0.06, 0.0, 0.0, 0.06, -0.06, 2.4, -2.4, -0.0, 0.0, -0.06, 0.06, 0.06, -0.06, -0.05, 0.06, 0.0, 0.0, 0.05, -0.06, 2.39, -2.37, -0.0, -0.0, -0.05, 0.06, 0.07, -0.06, -0.09, 0.0, 0.01], "structure": {"cell_A": [[5.586, 0.0, 0.0], [0.056, 7.88, 0.0], [0.0, 0.0, 53.76]], "symbols": "O O O Bi Bi Fe Fe O O O O O O Bi Bi Fe Fe O O O O O O Bi Bi Fe Fe O O O O O O Bi Bi Fe Fe O O O O O O Bi Bi Fe Fe O O O O O O Bi Bi Fe Fe O O O O O O Bi Bi Fe Fe O O O O Al O Co Co Al Al O O O O O O Al Al O O Co Co Al Al O O O O O O Al Al O O Co Co Al Al O O O O O O Al Al O O Co Co Al Al O O O O O O Al Al O O Co Co Al Al O O O O O O Al Al O O Co Co Al Al O O O O O O Al Al O O Co Co Al Al O O O O O Al O", "substrate_atoms": 70, "positions_from_the_learned_potential_A": [[3.67, 6.38, 7.09], [1.52, 2.33, 6.94], [0.54, 4.79, 7.41], [2.46, 4.11, 7.78], [2.62, 0.01, 8.23], [0.3, 2.05, 8.22], [5.26, 6.23, 8.0], [0.27, 0.14, 8.22], [2.01, 6.15, 9.36], [4.52, 2.69, 9.26], [1.66, 2.66, 9.59], [4.8, 6.05, 9.82], [3.37, 0.37, 10.46], [0.06, 7.84, 10.88], [0.07, 3.96, 10.84], [3.12, 6.07, 10.87], [3.11, 2.25, 10.81], [3.37, 4.19, 11.23], [4.91, 2.11, 11.96], [1.76, 6.56, 12.16], [4.55, 6.59, 12.34], [2.11, 2.11, 12.49], [0.61, 4.24, 13.23], [2.86, 3.97, 13.61], [2.83, 0.03, 13.61], [0.33, 2.19, 13.61], [0.36, 6.13, 13.61], [0.58, 0.3, 14.0], [2.14, 6.05, 14.74], [4.52, 2.65, 14.89], [1.73, 2.65, 15.12], [4.93, 6.05, 15.27], [3.37, 0.3, 16.01], [0.04, 0.03, 16.39], [0.07, 3.97, 16.39], [3.15, 6.13, 16.39], [3.13, 2.19, 16.39], [3.4, 4.24, 16.78], [4.9, 2.11, 17.52], [1.76, 6.59, 17.66], [4.55, 6.59, 17.9], [2.11, 2.11, 18.05], [0.61, 4.24, 18.79], [2.86, 3.97, 19.17], [2.83, 0.03, 19.17], [0.33, 2.19, 19.17], [0.36, 6.13, 19.17], [0.58, 0.3, 19.56], [2.14, 6.05, 20.3], [4.57, 2.56, 20.47], [1.74, 2.63, 20.61], [4.9, 6.09, 20.78], [3.32, 0.3, 21.62], [5.51, 0.02, 21.92], [0.09, 3.89, 21.92], [3.14, 6.13, 21.96], [3.1, 2.2, 21.94], [3.46, 4.22, 22.2], [4.77, 2.12, 23.12], [1.76, 5.92, 23.28], [4.49, 6.55, 23.38], [1.83, 2.5, 23.33], [0.46, 4.3, 24.76], [2.71, 4.2, 24.43], [2.83, 0.33, 25.62], [0.42, 2.03, 24.61], [0.31, 6.27, 24.56], [0.78, 0.19, 24.74], [2.47, 6.09, 26.35], [4.9, 2.39, 26.08], [5.24, 2.64, 46.82], [5.29, 4.21, 46.24], [5.3, 6.01, 46.28], [5.26, 1.31, 45.47], [2.52, 3.23, 44.91], [0.99, 6.29, 44.93], [4.04, 6.3, 44.92], [4.0, 4.37, 44.99], [3.79, 0.16, 44.98], [1.14, 0.16, 44.99], [1.02, 4.36, 45.01], [5.31, 6.03, 43.65], [2.51, 6.25, 43.9], [2.47, 0.3, 43.73], [5.29, 4.18, 43.5], [5.28, 2.35, 43.46], [2.48, 2.13, 43.43], [2.5, 5.26, 42.17], [5.32, 7.19, 42.09], [3.9, 2.2, 42.17], [1.08, 2.2, 42.17], [1.26, 0.34, 42.16], [0.96, 4.11, 42.13], [4.03, 4.11, 42.13], [3.69, 0.34, 42.16], [2.49, 2.13, 40.89], [5.28, 2.31, 40.9], [5.29, 4.19, 40.71], [2.47, 0.25, 40.71], [2.51, 6.25, 40.52], [5.31, 6.07, 40.53], [5.26, 1.28, 39.26], [2.5, 3.16, 39.26], [1.12, 6.16, 39.26], [3.91, 6.16, 39.26], [4.06, 4.27, 39.26], [3.7, 0.17, 39.26], [1.24, 0.17, 39.26], [0.94, 4.27, 39.26], [5.31, 6.07, 37.99], [2.51, 6.25, 37.99], [2.47, 0.25, 37.81], [5.29, 4.19, 37.81], [5.28, 2.31, 37.62], [2.49, 2.13, 37.63], [2.5, 5.22, 36.36], [5.32, 7.1, 36.36], [3.88, 2.22, 36.36], [1.09, 2.22, 36.36], [1.24, 0.33, 36.36], [0.94, 4.11, 36.36], [4.06, 4.11, 36.36], [3.7, 0.33, 36.36], [2.49, 2.13, 35.09], [5.28, 2.31, 35.09], [5.29, 4.19, 34.91], [2.47, 0.25, 34.91], [2.51, 6.25, 34.72], [5.31, 6.07, 34.72], [5.26, 1.28, 33.46], [2.5, 3.16, 33.46], [1.12, 6.16, 33.46], [3.91, 6.16, 33.46], [4.06, 4.27, 33.46], [3.7, 0.17, 33.46], [1.24, 0.17, 33.46], [0.94, 4.27, 33.46], [5.31, 6.07, 32.19], [2.51, 6.25, 32.19], [2.47, 0.25, 32.01], [5.29, 4.19, 32.01], [5.28, 2.31, 31.82], [2.49, 2.13, 31.82], [2.5, 5.23, 30.56], [5.32, 7.11, 30.55], [3.89, 2.21, 30.56], [1.09, 2.22, 30.56], [1.24, 0.34, 30.56], [0.95, 4.11, 30.58], [4.05, 4.11, 30.58], [3.71, 0.34, 30.56], [2.49, 2.12, 29.28], [5.28, 2.33, 29.29], [5.29, 4.21, 29.17], [2.47, 0.25, 29.08], [2.51, 6.26, 28.94], [5.29, 6.06, 28.93], [5.33, 1.28, 27.65], [2.49, 3.09, 27.64], [1.12, 6.2, 27.66], [3.86, 6.14, 27.66], [4.02, 4.27, 27.71], [3.77, 0.14, 27.71], [1.25, 0.16, 27.66], [0.96, 4.28, 27.75], [5.26, 6.02, 26.37], [5.34, 4.09, 26.44], [2.02, 2.35, 25.92]], "relaxed_positions_A": [[3.67, 6.38, 7.09], [1.52, 2.33, 6.94], [0.54, 4.79, 7.41], [2.46, 4.11, 7.78], [2.62, 0.01, 8.23], [0.3, 2.05, 8.22], [5.26, 6.23, 8.0], [0.27, 0.14, 8.22], [2.01, 6.15, 9.36], [4.52, 2.69, 9.26], [1.66, 2.66, 9.59], [4.8, 6.05, 9.82], [3.37, 0.37, 10.46], [0.06, 7.84, 10.88], [0.07, 3.96, 10.84], [3.12, 6.07, 10.87], [3.11, 2.25, 10.81], [3.37, 4.19, 11.23], [4.91, 2.11, 11.96], [1.76, 6.56, 12.16], [4.55, 6.59, 12.34], [2.11, 2.11, 12.49], [0.61, 4.24, 13.23], [2.86, 3.97, 13.61], [2.83, 0.03, 13.61], [0.33, 2.19, 13.61], [0.36, 6.13, 13.61], [0.58, 0.3, 14.0], [2.14, 6.05, 14.74], [4.52, 2.65, 14.89], [1.73, 2.65, 15.12], [4.93, 6.05, 15.27], [3.37, 0.3, 16.01], [0.04, 0.03, 16.39], [0.07, 3.97, 16.39], [3.15, 6.13, 16.39], [3.13, 2.19, 16.39], [3.4, 4.24, 16.78], [4.9, 2.11, 17.52], [1.76, 6.59, 17.66], [4.55, 6.59, 17.9], [2.11, 2.11, 18.05], [0.61, 4.24, 18.79], [2.86, 3.97, 19.17], [2.83, 0.03, 19.17], [0.33, 2.19, 19.17], [0.36, 6.13, 19.17], [0.58, 0.3, 19.56], [2.14, 6.05, 20.3], [4.55, 2.61, 20.46], [1.74, 2.65, 20.62], [4.93, 6.05, 20.81], [3.34, 0.29, 21.58], [5.51, 0.03, 21.92], [0.08, 3.91, 21.91], [3.12, 6.14, 21.97], [3.1, 2.2, 21.95], [3.48, 4.24, 22.24], [4.8, 2.09, 23.09], [1.75, 5.92, 23.3], [4.49, 6.58, 23.41], [1.86, 2.51, 23.35], [0.46, 4.26, 24.8], [2.69, 4.19, 24.47], [2.85, 0.35, 25.66], [0.41, 2.04, 24.63], [0.31, 6.29, 24.57], [0.78, 0.2, 24.76], [2.47, 6.09, 26.37], [4.83, 2.4, 26.12], [5.25, 2.63, 46.87], [5.3, 4.2, 46.29], [5.31, 6.01, 46.33], [5.27, 1.31, 45.52], [2.52, 3.23, 44.96], [1.0, 6.29, 44.98], [4.04, 6.3, 44.97], [4.0, 4.37, 45.04], [3.79, 0.16, 45.03], [1.14, 0.15, 45.04], [1.03, 4.36, 45.06], [5.31, 6.02, 43.7], [2.52, 6.24, 43.95], [2.47, 0.3, 43.78], [5.3, 4.17, 43.55], [5.28, 2.34, 43.51], [2.49, 2.13, 43.48], [2.5, 5.26, 42.22], [5.33, 7.19, 42.14], [3.9, 2.2, 42.22], [1.08, 2.2, 42.22], [1.26, 0.34, 42.21], [0.97, 4.1, 42.18], [4.03, 4.11, 42.18], [3.69, 0.34, 42.21], [2.49, 2.13, 40.94], [5.28, 2.31, 40.95], [5.3, 4.19, 40.76], [2.47, 0.25, 40.76], [2.52, 6.25, 40.57], [5.31, 6.07, 40.58], [5.27, 1.28, 39.31], [2.5, 3.16, 39.31], [1.12, 6.16, 39.31], [3.91, 6.16, 39.31], [4.07, 4.27, 39.31], [3.7, 0.17, 39.31], [1.24, 0.17, 39.31], [0.94, 4.27, 39.31], [5.31, 6.07, 38.04], [2.52, 6.25, 38.04], [2.47, 0.25, 37.86], [5.3, 4.19, 37.86], [5.28, 2.31, 37.67], [2.49, 2.13, 37.68], [2.5, 5.22, 36.41], [5.33, 7.1, 36.41], [3.89, 2.22, 36.41], [1.09, 2.22, 36.41], [1.25, 0.33, 36.41], [0.94, 4.11, 36.41], [4.06, 4.11, 36.41], [3.71, 0.33, 36.41], [2.49, 2.13, 35.14], [5.28, 2.31, 35.14], [5.3, 4.19, 34.96], [2.47, 0.25, 34.96], [2.52, 6.25, 34.77], [5.31, 6.07, 34.77], [5.27, 1.28, 33.51], [2.5, 3.16, 33.51], [1.12, 6.16, 33.51], [3.91, 6.16, 33.51], [4.07, 4.27, 33.51], [3.7, 0.17, 33.51], [1.24, 0.17, 33.51], [0.94, 4.27, 33.51], [5.31, 6.07, 32.24], [2.52, 6.25, 32.24], [2.47, 0.25, 32.06], [5.3, 4.19, 32.06], [5.28, 2.31, 31.87], [2.49, 2.13, 31.87], [2.5, 5.24, 30.59], [5.32, 7.1, 30.59], [3.89, 2.21, 30.6], [1.09, 2.22, 30.6], [1.24, 0.34, 30.6], [0.95, 4.1, 30.62], [4.05, 4.11, 30.62], [3.71, 0.33, 30.6], [2.49, 2.12, 29.33], [5.29, 2.33, 29.34], [5.29, 4.21, 29.21], [2.47, 0.26, 29.12], [2.5, 6.27, 28.96], [5.3, 6.06, 28.95], [5.32, 1.3, 27.68], [2.5, 3.09, 27.66], [1.11, 6.2, 27.68], [3.86, 6.14, 27.7], [4.02, 4.27, 27.77], [3.77, 0.14, 27.73], [1.24, 0.16, 27.69], [0.96, 4.27, 27.78], [5.25, 6.01, 26.42], [5.33, 4.09, 26.47], [2.02, 2.36, 25.96]], "largest_force_eV_per_A": 0.063}, "notes_on_the_results": {"warnings": ["BiFeO₃'s bare levels, and so the dipole, are those of its partly filled plane, and may be far from a real surface's. So may the line-up, where the crystals hardly bond.", "The slab of CoAl₂O₄ carries a field, by which its levels are put 0.24 eV higher at the interface than in its middle. The values are less sure for that.", "Alone, the slab of CoAl₂O₄ has states deep in its gap, as a face that isn't fully reconstructed does. Its bare levels, the dipole and the work may therefore be far from a real surface's, and so may the line-up where the crystals hardly bond.", "The joined cell has rearranged, moving an atom of O in CoAl₂O₄ by 2.3 Å, and another search could end elsewhere.", "The crystals have begun to react or mix, and the values include that. These atoms have lost at least half of their shortest bonds to their own crystal, and are bonded to the other: 1 O of CoAl₂O₄ (from Al to Fe)."]}, "run_times": ["structure search with the learned potential PET-MAD and D3 (168 atoms): 774 s on 16 vCPUs (AMD EPYC).", "r²SCAN+rVV10 potentials and edges of a bulk crystal in our DFT code, 2 runs (10 to 14 atoms): 10 to 40 s each on 16 vCPUs (AMD EPYC).", "HSE06 band edges of a bulk crystal in our DFT code, 2 runs (10 to 14 atoms): 28 to 35 s each on 16 vCPUs (AMD EPYC).", "r²SCAN+rVV10 relaxation of a slab in our DFT code, 7 runs (70 to 168 atoms): 289 to 2,414 s each on 16 vCPUs (Intel Xeon).", "r²SCAN+rVV10 single point of a slab in our DFT code, 3 runs (168 atoms): 296 to 439 s each on 60 vCPUs (Intel Xeon).", "r²SCAN+rVV10 single point of a slab in our DFT code, 4 runs (70 to 98 atoms): 87 to 190 s each on 16 vCPUs (AMD EPYC, Intel Xeon)."]}